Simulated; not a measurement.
{"formula": "CaScSn2", "space_group": "Amm2", "property": "Bader charges", "method": {"name": "r²SCAN, with Bader's analysis of the density", "program": "our DFT code", "known_error": "In our tests on over 100 crystals, our DFT code's and VASP's mean charges of an element differed by 0.01 e in the median, and by about 0.3 e at most, in perchlorates, where our DFT code's match a calculation with all the electrons."}, "notes": ["A Bader charge is not an oxidation state: in a salt it's usually smaller, and in an alloy it also counts how the atoms share the space.", "Our own script averages the atoms' charges, and gives any maximum of the density on a bond between two like atoms of a non-metal or metalloid to those atoms.", "Electrons between the atoms, as in an electride, count as an atom's unless the density has a maximum there.", "The values leave out spin–orbit coupling."], "structure": {"cell": {"a": 4.213, "b": 4.514, "c": 11.213}, "sites": [["Ca", "2a", 0, 0, 0], ["Sc", "2b", 0.5, 0, 0.2638], ["Sn", "2a", 0, 0, 0.7286], ["Sn", "2b", 0.5, 0, 0.5457]], "relaxed_in": "r²SCAN", "starting_structure": "a guess, made by putting other elements into a known structure and scaling its cell"}, "values": {"mean_charges_e": {"Ca": 1.32, "Sc": 1.44, "Sn": -1.38}, "mean_basin_volumes_Å3": {"Ca": 14.6, "Sc": 14.9, "Sn": 38.6}}, "ground_state": {"method": "r²SCAN", "program": "our DFT code", "energy_above_hull_meV_per_atom": 108, "magnetic_order": "none"}, "run_times": {"this_property": ["Our DFT code, r²SCAN single point with Bader charges (4 atoms, 1,944 k-points): 40 s on 4 vCPUs (AMD EPYC)."]}}